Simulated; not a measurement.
{"series": "Interstitials diffusing along the coincidence interface of tetragonal MoSi2(110) with Ta-terminated WC-type TaN(0001)", "what_changes": "the moving element", "about": "These values are gathered from the members' own records, and the series may have further members that aren't given here. A pair of members is compared in the methods that have both. The methods disagree on it if two put it in opposite orders, each by more than any stated margin, and it's otherwise too close to tell if one is within that margin. Signs are counted likewise. A percentage is null where the mean size is within the margin. Agreement between methods doesn't show that they're right.", "quantities": [{"quantity": "migration barrier in the easiest direction, in eV", "methods_and_checks": ["r²SCAN forms and saddles in the DFT code, from a learned potential's search, with the other methods as single points on those structures, scaled to their own lattices. They're at 0 K, with one defect in a small periodic cell. Each migration barrier counts from the lowest state in its own cell, so an interface that binds the mover can have a higher one than the crystal and still carry more. A migration barrier leaves out the cost of forming the defect. Antisites weren't sought beside a guest, while one of the host's own defects stands for any small group that was found with that atom less or more. Guests weren't tried inside the liner or cap. This sort missed its lab check, of activation energies along wires' interfaces. Differences between liners or caps were off by 0.39 eV, or 128% of their measured size. Real liners and caps are often amorphous, and ours are crystals."], "members": [{"member": "H as an interstitial", "r²SCAN": 0.77, "PBEsol": 0.63, "RPBE": 0.63}, {"member": "B as an interstitial", "r²SCAN": 1.92, "PBEsol": 1.82, "RPBE": 1.72}, {"member": "C as an interstitial", "r²SCAN": 2.01, "PBEsol": 1.91, "RPBE": 1.89}, {"member": "N as an interstitial", "r²SCAN": 2.34, "PBEsol": 2.17, "RPBE": 2.17}, {"member": "O as an interstitial", "r²SCAN": 2.7, "PBEsol": 2.36, "RPBE": 2.35}, {"member": "F as an interstitial", "r²SCAN": 2.45, "PBEsol": 2.22, "RPBE": 2.14}, {"member": "the Si interstitial", "r²SCAN": 1.0, "PBEsol": 0.95, "RPBE": 0.89}, {"member": "the Mo interstitial", "note": "At the interface its lowest form is Mo on Si and what that has displaced, which in r²SCAN is 0.37 eV under the lowest listed one with no antisite. For the Mo interstitial, at the interface: in this narrow cell its displaced atoms can form a row that closes on its own image, which is no lone defect. Such forms were set aside, with the hops whose proposed paths pass them, though one such form lies 1.28 eV lower in r²SCAN, at the relaxations' settings. For the Mo interstitial, at the interface: its lowest form has an atom on another element's site, and might come apart. For the Mo interstitial, at the interface: its route along [-111] passes a form with an atom on another element's site, and such routes weren't sought systematically.", "r²SCAN": 2.68, "PBEsol": 2.5, "RPBE": 2.41}], "agreement": {"margin": 0.05, "all methods": {"on_each_member's_sign": {"agree": 8, "disagree": 0}, "on_each_pair's_order": {"agree": 26, "disagree": 0, "too_close_to_tell": 2}}, "PBEsol against r²SCAN": {"on_each_member's_sign": {"agree": 8, "disagree": 0}, "on_each_pair's_order": {"agree": 26, "disagree": 0, "too_close_to_tell": 2}, "mean_difference": -0.164, "mean_absolute_difference_as_percent_of_the_mean_size": 8.3, "mean_absolute_difference_in_changes_between_members_as_percent_of_their_mean_size": 12.4}, "RPBE against r²SCAN": {"on_each_member's_sign": {"agree": 8, "disagree": 0}, "on_each_pair's_order": {"agree": 26, "disagree": 0, "too_close_to_tell": 2}, "mean_difference": -0.209, "mean_absolute_difference_as_percent_of_the_mean_size": 10.5, "mean_absolute_difference_in_changes_between_members_as_percent_of_their_mean_size": 12.8}}}, {"quantity": "segregation energy of the lowest state, in eV (negative where it's bound)", "methods_and_checks": ["r²SCAN forms and saddles in the DFT code, from a learned potential's search, with the other methods as single points on those structures, scaled to their own lattices. They're at 0 K, with one defect in a small periodic cell. Each migration barrier counts from the lowest state in its own cell, so an interface that binds the mover can have a higher one than the crystal and still carry more. A migration barrier leaves out the cost of forming the defect. Antisites weren't sought beside a guest, while one of the host's own defects stands for any small group that was found with that atom less or more. Guests weren't tried inside the liner or cap. This sort missed its lab check, of activation energies along wires' interfaces. Differences between liners or caps were off by 0.39 eV, or 128% of their measured size. Real liners and caps are often amorphous, and ours are crystals. The perfect crystal's energy, from which a segregation energy counts, is corrected to a cell of 432 sites, by a method's own change there, or else by that of r²SCAN (or RPBE, for RPBE+D4). In MoSi2 and WSi2 a defect's energy can converge slowly with the cell's size. So a weak binding's sign may differ at a lower coverage. "], "members": [{"member": "H as an interstitial", "r²SCAN": -1.11, "PBEsol": -1.0, "RPBE": -1.01}, {"member": "B as an interstitial", "r²SCAN": -1.84, "PBEsol": -1.79, "RPBE": -1.77}, {"member": "C as an interstitial", "r²SCAN": -4.11, "PBEsol": -3.94, "RPBE": -3.84}, {"member": "N as an interstitial", "r²SCAN": -4.46, "PBEsol": -4.14, "RPBE": -3.97}, {"member": "O as an interstitial", "r²SCAN": -4.33, "PBEsol": -3.98, "RPBE": -3.86}, {"member": "F as an interstitial", "r²SCAN": -3.95, "PBEsol": -3.83, "RPBE": -3.64}, {"member": "the Si interstitial", "r²SCAN": -1.94, "PBEsol": -1.97, "RPBE": -1.9}, {"member": "the Mo interstitial", "note": "At the interface its lowest form is Mo on Si and what that has displaced, which in r²SCAN is 0.37 eV under the lowest listed one with no antisite. For the Mo interstitial, at the interface: in this narrow cell its displaced atoms can form a row that closes on its own image, which is no lone defect. Such forms were set aside, with the hops whose proposed paths pass them, though one such form lies 1.28 eV lower in r²SCAN, at the relaxations' settings. For the Mo interstitial, at the interface: its lowest form has an atom on another element's site, and might come apart. For the Mo interstitial, at the interface: its route along [-111] passes a form with an atom on another element's site, and such routes weren't sought systematically.", "r²SCAN": -3.56, "PBEsol": -3.54, "RPBE": -3.33}], "agreement": {"margin": 0.05, "all methods": {"on_each_member's_sign": {"agree": 8, "disagree": 0}, "on_each_pair's_order": {"agree": 27, "disagree": 0, "too_close_to_tell": 1}}, "PBEsol against r²SCAN": {"on_each_member's_sign": {"agree": 8, "disagree": 0}, "on_each_pair's_order": {"agree": 27, "disagree": 0, "too_close_to_tell": 1}, "mean_difference": 0.139, "mean_absolute_difference_as_percent_of_the_mean_size": 4.6, "mean_absolute_difference_in_changes_between_members_as_percent_of_their_mean_size": 10.6}, "RPBE against r²SCAN": {"on_each_member's_sign": {"agree": 8, "disagree": 0}, "on_each_pair's_order": {"agree": 27, "disagree": 0, "too_close_to_tell": 1}, "mean_difference": 0.248, "mean_absolute_difference_as_percent_of_the_mean_size": 7.8, "mean_absolute_difference_in_changes_between_members_as_percent_of_their_mean_size": 13.6}}}, {"quantity": "migration barrier in the easiest direction less the perfect crystal's, in eV", "methods_and_checks": ["r²SCAN forms and saddles in the DFT code, from a learned potential's search, with the other methods as single points on those structures, scaled to their own lattices. They're at 0 K, with one defect in a small periodic cell. Each migration barrier counts from the lowest state in its own cell, so an interface that binds the mover can have a higher one than the crystal and still carry more. A migration barrier leaves out the cost of forming the defect. Antisites weren't sought beside a guest, while one of the host's own defects stands for any small group that was found with that atom less or more. Guests weren't tried inside the liner or cap. This sort missed its lab check, of activation energies along wires' interfaces. Differences between liners or caps were off by 0.39 eV, or 128% of their measured size. Real liners and caps are often amorphous, and ours are crystals."], "members": [{"member": "H as an interstitial", "r²SCAN": 0.41, "PBEsol": 0.21, "RPBE": 0.27}, {"member": "B as an interstitial"}, {"member": "C as an interstitial", "r²SCAN": 1.49, "PBEsol": 1.51, "RPBE": 1.53}, {"member": "N as an interstitial", "r²SCAN": 1.38, "PBEsol": 1.23, "RPBE": 1.3}, {"member": "O as an interstitial", "r²SCAN": 1.84, "PBEsol": 1.49, "RPBE": 1.53}, {"member": "F as an interstitial", "r²SCAN": 1.98, "PBEsol": 1.98, "RPBE": 1.85}, {"member": "the Si interstitial", "r²SCAN": 0.58, "PBEsol": 0.53, "RPBE": 0.51}, {"member": "the Mo interstitial", "note": "At the interface its lowest form is Mo on Si and what that has displaced, which in r²SCAN is 0.37 eV under the lowest listed one with no antisite. For the Mo interstitial, at the interface: in this narrow cell its displaced atoms can form a row that closes on its own image, which is no lone defect. Such forms were set aside, with the hops whose proposed paths pass them, though one such form lies 1.28 eV lower in r²SCAN, at the relaxations' settings. For the Mo interstitial, at the interface: its lowest form has an atom on another element's site, and might come apart. For the Mo interstitial, at the interface: its route along [-111] passes a form with an atom on another element's site, and such routes weren't sought systematically."}]}, {"quantity": "activation energy of that mover's dilute flux in the easiest direction less the perfect crystal's, in eV (with the segregation energy counted)", "methods_and_checks": ["r²SCAN forms and saddles in the DFT code, from a learned potential's search, with the other methods as single points on those structures, scaled to their own lattices. They're at 0 K, with one defect in a small periodic cell. Each migration barrier counts from the lowest state in its own cell, so an interface that binds the mover can have a higher one than the crystal and still carry more. A migration barrier leaves out the cost of forming the defect. Antisites weren't sought beside a guest, while one of the host's own defects stands for any small group that was found with that atom less or more. Guests weren't tried inside the liner or cap. This sort missed its lab check, of activation energies along wires' interfaces. Differences between liners or caps were off by 0.39 eV, or 128% of their measured size. Real liners and caps are often amorphous, and ours are crystals. The perfect crystal's energy, from which a segregation energy counts, is corrected to a cell of 432 sites, by a method's own change there, or else by that of r²SCAN (or RPBE, for RPBE+D4). In MoSi2 and WSi2 a defect's energy can converge slowly with the cell's size. So a weak binding's sign may differ at a lower coverage. "], "members": [{"member": "H as an interstitial", "r²SCAN": -0.7, "PBEsol": -0.79, "RPBE": -0.74}, {"member": "B as an interstitial", "r²SCAN": -2.07, "PBEsol": -1.92, "RPBE": -1.85}, {"member": "C as an interstitial", "r²SCAN": -2.62, "PBEsol": -2.43, "RPBE": -2.31}, {"member": "N as an interstitial", "r²SCAN": -3.08, "PBEsol": -2.91, "RPBE": -2.67}, {"member": "O as an interstitial", "r²SCAN": -2.5, "PBEsol": -2.49, "RPBE": -2.33}, {"member": "F as an interstitial", "r²SCAN": -1.97, "PBEsol": -1.85, "RPBE": -1.8}, {"member": "the Si interstitial", "r²SCAN": -1.36, "PBEsol": -1.44, "RPBE": -1.39}, {"member": "the Mo interstitial", "note": "At the interface its lowest form is Mo on Si and what that has displaced, which in r²SCAN is 0.37 eV under the lowest listed one with no antisite. For the Mo interstitial, at the interface: in this narrow cell its displaced atoms can form a row that closes on its own image, which is no lone defect. Such forms were set aside, with the hops whose proposed paths pass them, though one such form lies 1.28 eV lower in r²SCAN, at the relaxations' settings. For the Mo interstitial, at the interface: its lowest form has an atom on another element's site, and might come apart. For the Mo interstitial, at the interface: its route along [-111] passes a form with an atom on another element's site, and such routes weren't sought systematically.", "r²SCAN": -2.28, "PBEsol": -2.27, "RPBE": -2.19}], "agreement": {"margin": 0.05, "all methods": {"on_each_member's_sign": {"agree": 8, "disagree": 0}, "on_each_pair's_order": {"agree": 26, "disagree": 1, "too_close_to_tell": 1}}, "PBEsol against r²SCAN": {"on_each_member's_sign": {"agree": 8, "disagree": 0}, "on_each_pair's_order": {"agree": 27, "disagree": 1}, "mean_difference": 0.06, "mean_absolute_difference_as_percent_of_the_mean_size": 4.9, "mean_absolute_difference_in_changes_between_members_as_percent_of_their_mean_size": 15.1}, "RPBE against r²SCAN": {"on_each_member's_sign": {"agree": 8, "disagree": 0}, "on_each_pair's_order": {"agree": 26, "disagree": 0, "too_close_to_tell": 2}, "mean_difference": 0.162, "mean_absolute_difference_as_percent_of_the_mean_size": 8.7, "mean_absolute_difference_in_changes_between_members_as_percent_of_their_mean_size": 21.2}}}]}